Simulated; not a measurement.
{"material": "Pnna BiTaO₄(010) on Pnna BiNbO₄(010)", "family": "junctions of semiconductors and insulators", "design": {"substrate": "BiNbO4", "film": "BiTaO4", "fit": 1}, "method": "One abrupt interface between two stoichiometric slabs in vacuum, at 0 K, with the film strained to the substrate. Indices are on the axes of each space group's standard setting. Each crystal was relaxed beforehand in r²SCAN+rVV10 in VASP. The learned potential PET-MAD ranked its faces and endings, and with D3 chose the arrangement, and but for magnetic metals and some other magnets set the film's thinning and inner displacements and each slab's far face, which DFT holds as they are. r²SCAN+rVV10 in our DFT code (PAW, 480 eV, dipole correction) relaxed up to 6 Å on each side of the interface, and the same atoms of each slab alone, for up to three pairs of endings. The values are those of the pair with the highest work of separation less the cost of its two cuts, which is the potential's less what the bare slabs gain in DFT. Band edges are those of the unstrained bulk crystals in HSE06, plus any spin–orbit shift, lined up by the atoms' potentials in each slab's middle, and followed to the interface along any field there. The spin–orbit shifts of BiNbO₄ and BiTaO₄ are HSE06's own, on that build. They're how far the whole zone's edges move, against the mean potential, when the coupling is turned on.", "check_against_measurements": {"summary": "The valence offsets were compared with published measurements on 103 pairs, whatever face was measured, and the conduction offsets on 40, many of them derived from measured gaps. They were 0.91 and 0.93 eV off (root mean square). Half of the valence offsets were within 0.38 eV, but 19 missed by over 1 eV, and the worst by 3.9 eV. Sorted afterwards, those with a face that is said to be made neutral by a partly filled plane, or with a warning of a field, did no better than predicting no change, and those with a gap of over 6 eV were about 1.2 eV off. The work and the dipole are unchecked. About a fifth of the library was added after this comparison: most of its magnets, ordered alloys and semimetals, every crystal of over 24 atoms, and those with Pr, Nd or a noble gas.", "properties": {"valence offset": {"bar": "missed, with a mean error in a change of 0.92 eV, against a bar of 0.35 and 1.76 for predicting no change", "least_change_taken_as_resolved": "0.95 eV"}, "conduction offset": {"bar": "missed, with a mean error in a change of 0.70 eV, against a bar of 0.35 and 1.42 for predicting no change", "least_change_taken_as_resolved": "0.95 eV"}}}, "warnings": ["Nothing tests how far the two crystals would react in time, or whether this interface could be grown. Other faces, endings or oxygen contents can give very different values."], "caution": "Some of these results are doubtful; see the notes after them.", "substrate": {"formula": "BiNbO4", "space_group": "Pnna", "lattice_lengths_A": [5.681, 11.672, 4.98], "face": "(010)", "cells_in_the_ending": 1, "outer_planes_before_relaxing": "Bi, O₂ at 1.2 Å, O₂ at 2.2 Å, Nb₂ at 2.9 Å (the cut goes through a plane of Bi₂, and leaves it partly filled, with Bi)", "on_the_relaxed_bare_face": "each element's outermost atom lies at a depth of 0.0 Å for Bi, 0.5 Å for O and 2.1 Å for Nb", "hse06_gap_eV": 4.03, "r2scan_rvv10_gap_without_spin_orbit_coupling_eV": 3.42, "spin_orbit_coupling_included": true, "bare_ionisation_energy_eV": 5.95, "bare_electron_affinity_eV": 1.92}, "film": {"formula": "BiTaO4", "space_group": "Pnna", "lattice_lengths_A": [5.634, 11.756, 4.963], "face": "(010)", "cells_in_the_ending": 1, "outer_planes_before_relaxing": "Bi, O₂ at 1.1 Å, O₂ at 2.3 Å, Ta₂ at 2.9 Å (the cut goes through a plane of Bi₂, and leaves it partly filled, with Bi)", "on_the_relaxed_bare_face": "each element's outermost atom lies at a depth of 0.0 Å for Bi, 0.4 Å for O and 2.2 Å for Ta", "note": "The lattice lengths are the unstrained crystal's, and the bare levels the strained film's.", "hse06_gap_eV": 4.14, "r2scan_rvv10_gap_without_spin_orbit_coupling_eV": 3.47, "spin_orbit_coupling_included": true, "bare_ionisation_energy_eV": 6.01, "bare_electron_affinity_eV": 1.87}, "fit": "1 cell of BiTaO₄(010) on 1 of BiNbO₄(010), with [001] along [001], in 28.3 Å² and 96 atoms; the film is strained by +0.8% and +0.3% in the plane and −0.5% along its normal", "values": {"valence_offset_eV": 0.04, "conduction_offset_eV": 0.15, "work_of_separation_J_per_m2": 1.84, "shortest_distance_across_A": 2.14, "interface_dipole_eV": 0.1, "alignment": "between types I and II, as the two valence edges are nearly level"}, "standard_errors": {}, "definitions": {"valence_offset_eV": "The film's valence edge less the substrate's.", "conduction_offset_eV": "The film's conduction edge less the substrate's.", "work_of_separation_J_per_m2": "The energy to part the interface into two relaxed slabs, with the film still strained.", "shortest_distance_across_A": "The shortest distance between an atom of the substrate and one of the film.", "interface_dipole_eV": "How far joining raises the film's levels against the substrate's, from where a common vacuum level puts them."}, "search": ["the learned potential PET-MAD, with D3's dispersion, relaxed 32 placings, and has a work of separation of 1.83 J/m² for this one", "BiNbO₄ ends, before relaxing and in one cell of its face, in Bi, O₂ at 1.2 Å, O₂ at 2.2 Å, Nb₂ at 2.9 Å (the cut goes through a plane of Bi₂, and leaves it partly filled, with Bi)", "BiTaO₄ ends, before relaxing and in one cell of its face, in Bi, O₂ at 1.1 Å, O₂ at 2.3 Å, Ta₂ at 2.9 Å (the cut goes through a plane of Bi₂, and leaves it partly filled, with Bi)"], "other_endings": [], "bonding": "shortest distance across 2.14 Å (O–Bi, the film's atom first); contacts within 1.17 times their covalent radii and 0.7 Å of both atoms' shortest: O–Bi 7.1 per nm² at 2.14–2.33 Å, Bi–O 7.1 per nm² at 2.14–2.32 Å", "structure": {"cell_A": [[4.98, 0.0, 0.0], [0.0, 5.681, 0.0], [0.0, 0.0, 60.48]], "symbols": "Bi O O O O Nb Nb O O O O Bi Bi O O O O Nb Nb O O O O Bi Bi O O O O Nb Nb O O O O Bi Bi O O O O Nb Nb O O O O Bi Bi O O O O Ta Ta O O O O Bi Bi O O O O Ta Ta O O O O Bi Bi O O O O Ta Ta O O O O Bi Bi O O O O Ta Ta O O O O Bi", "substrate_atoms": 48, "positions_from_the_learned_potential_A": [[3.58, 4.16, 7.42], [0.29, 5.04, 8.14], [4.37, 2.34, 7.99], [2.46, 0.7, 9.2], [2.59, 3.71, 9.21], [3.71, 1.89, 9.76], [1.11, 4.85, 9.88], [4.96, 0.7, 10.54], [0.07, 3.49, 10.52], [2.04, 5.19, 11.63], [2.89, 2.36, 11.53], [3.61, 4.26, 12.73], [1.37, 1.42, 12.73], [2.91, 0.47, 13.88], [2.07, 3.31, 13.88], [4.96, 4.88, 14.97], [0.02, 2.04, 14.97], [1.24, 3.7, 15.64], [3.73, 0.86, 15.64], [2.51, 4.88, 16.31], [2.47, 2.04, 16.31], [4.56, 0.47, 17.41], [0.42, 3.31, 17.41], [3.86, 4.26, 18.56], [1.12, 1.42, 18.56], [0.42, 5.21, 19.72], [4.56, 2.37, 19.72], [2.47, 0.8, 20.81], [2.51, 3.64, 20.81], [3.73, 1.98, 21.48], [1.24, 4.82, 21.48], [0.02, 0.8, 22.15], [4.96, 3.64, 22.15], [2.07, 5.21, 23.24], [2.91, 2.37, 23.24], [3.61, 4.26, 24.4], [1.37, 1.42, 24.4], [2.91, 0.48, 25.55], [2.07, 3.32, 25.54], [0.01, 4.96, 26.62], [4.96, 2.12, 26.61], [1.25, 3.76, 27.3], [3.73, 0.92, 27.3], [2.54, 4.9, 27.97], [2.43, 2.06, 27.97], [4.57, 0.52, 29.05], [0.41, 3.35, 29.05], [1.12, 1.46, 30.21], [1.41, 1.54, 53.06], [4.69, 0.67, 52.35], [0.64, 3.38, 52.5], [2.52, 5.01, 51.24], [2.41, 2.0, 51.26], [1.27, 3.75, 50.7], [3.86, 0.8, 50.61], [0.02, 4.99, 49.95], [4.94, 2.21, 49.98], [2.98, 0.54, 48.83], [2.1, 3.35, 48.93], [1.39, 1.45, 47.74], [3.62, 4.29, 47.73], [2.06, 5.22, 46.6], [2.95, 2.38, 46.6], [0.06, 0.83, 45.46], [4.95, 3.68, 45.46], [3.75, 2.05, 44.81], [1.26, 4.89, 44.81], [2.47, 0.83, 44.17], [2.54, 3.66, 44.17], [0.46, 5.23, 43.03], [4.55, 2.39, 43.03], [1.13, 1.46, 41.89], [3.87, 4.31, 41.89], [4.55, 0.53, 40.75], [0.45, 3.38, 40.75], [2.56, 4.91, 39.61], [2.45, 2.07, 39.61], [1.26, 3.7, 38.97], [3.75, 0.86, 38.97], [4.97, 4.93, 38.32], [0.05, 2.09, 38.32], [2.95, 0.52, 37.19], [2.06, 3.36, 37.18], [1.39, 1.45, 36.05], [3.62, 4.29, 36.04], [2.07, 5.22, 34.91], [2.93, 2.38, 34.9], [0.05, 0.82, 33.77], [4.95, 3.66, 33.77], [3.75, 2.06, 33.13], [1.26, 4.9, 33.13], [2.49, 0.8, 32.49], [2.52, 3.65, 32.48], [0.45, 5.23, 31.34], [4.54, 2.39, 31.34], [3.87, 4.3, 30.22]], "relaxed_positions_A": [[3.58, 4.16, 7.42], [0.29, 5.04, 8.14], [4.37, 2.34, 7.99], [2.46, 0.7, 9.2], [2.59, 3.71, 9.21], [3.71, 1.89, 9.76], [1.11, 4.85, 9.88], [4.96, 0.7, 10.54], [0.07, 3.49, 10.52], [2.04, 5.19, 11.63], [2.89, 2.36, 11.53], [3.61, 4.26, 12.73], [1.37, 1.42, 12.73], [2.91, 0.47, 13.88], [2.07, 3.31, 13.88], [4.96, 4.88, 14.97], [0.02, 2.04, 14.97], [1.24, 3.7, 15.64], [3.73, 0.86, 15.64], [2.51, 4.88, 16.31], [2.47, 2.04, 16.31], [4.56, 0.47, 17.41], [0.42, 3.31, 17.41], [3.86, 4.26, 18.56], [1.12, 1.42, 18.56], [0.42, 5.21, 19.72], [4.56, 2.37, 19.72], [2.47, 0.8, 20.81], [2.51, 3.64, 20.81], [3.73, 1.98, 21.48], [1.24, 4.82, 21.48], [0.02, 0.8, 22.15], [4.96, 3.64, 22.15], [2.07, 5.21, 23.24], [2.91, 2.37, 23.24], [3.61, 4.26, 24.4], [1.37, 1.42, 24.4], [2.91, 0.47, 25.55], [2.07, 3.32, 25.55], [0.01, 4.95, 26.62], [4.97, 2.11, 26.62], [1.25, 3.74, 27.3], [3.73, 0.9, 27.3], [2.54, 4.89, 27.98], [2.44, 2.05, 27.97], [4.57, 0.51, 29.06], [0.41, 3.35, 29.06], [1.12, 1.47, 30.21], [1.4, 1.54, 53.08], [4.68, 0.66, 52.37], [0.64, 3.37, 52.51], [2.52, 5.01, 51.26], [2.4, 1.99, 51.27], [1.26, 3.75, 50.71], [3.85, 0.79, 50.62], [0.01, 4.98, 49.97], [4.94, 2.2, 50.0], [2.97, 0.53, 48.84], [2.1, 3.34, 48.94], [1.38, 1.44, 47.75], [3.62, 4.28, 47.75], [2.06, 5.22, 46.61], [2.94, 2.37, 46.61], [0.05, 0.83, 45.47], [4.94, 3.67, 45.48], [3.74, 2.04, 44.83], [1.25, 4.88, 44.83], [2.46, 0.82, 44.18], [2.53, 3.66, 44.19], [0.45, 5.22, 43.04], [4.55, 2.38, 43.05], [1.13, 1.45, 41.91], [3.87, 4.3, 41.9], [4.55, 0.52, 40.77], [0.45, 3.37, 40.76], [2.56, 4.9, 39.63], [2.45, 2.06, 39.63], [1.26, 3.7, 38.98], [3.74, 0.86, 38.98], [4.96, 4.93, 38.34], [0.04, 2.09, 38.34], [2.94, 0.52, 37.2], [2.06, 3.36, 37.2], [1.38, 1.44, 36.06], [3.62, 4.28, 36.06], [2.07, 5.22, 34.92], [2.93, 2.38, 34.92], [0.05, 0.83, 33.78], [4.95, 3.67, 33.78], [3.74, 2.07, 33.14], [1.25, 4.91, 33.14], [2.49, 0.81, 32.49], [2.51, 3.65, 32.49], [0.45, 5.23, 31.35], [4.54, 2.39, 31.35], [3.87, 4.31, 30.22]], "largest_force_eV_per_A": 0.046}, "notes_on_the_results": {"warnings": ["BiNbO₄'s bare levels, and so the dipole, are those of its partly filled plane, and may be far from a real surface's. So may the line-up, where the crystals hardly bond.", "The slab of BiTaO₄ carries a field, by which its levels are put 0.13 eV lower at the interface than in its middle. The values are less sure for that.", "BiTaO₄'s bare levels, and so the dipole, are those of its partly filled plane, and may be far from a real surface's. So may the line-up, where the crystals hardly bond.", "The comparison with measurements had no search of the whole zone, and took every spin–orbit shift from r²SCAN, so it doesn't test how the edges of BiNbO₄ and BiTaO₄ are found here."]}, "run_times": ["structure search with the learned potential PET-MAD and D3 (96 atoms): 256 s on 16 vCPUs (AMD EPYC).", "r²SCAN+rVV10 potentials and edges of a bulk crystal in our DFT code, 2 runs (24 atoms): 6 s each on 16 vCPUs (AMD EPYC).", "HSE06 band edges of a bulk crystal in our DFT code, 2 runs (24 atoms): 8 to 16 s each on 60 vCPUs (AMD EPYC).", "r²SCAN+rVV10 relaxation of a slab in our DFT code, 3 runs (48 to 96 atoms): 66 to 255 s each on 16 vCPUs (Intel Xeon).", "r²SCAN+rVV10 single point of a slab in our DFT code, 3 runs (48 to 96 atoms): 18 to 57 s each on 16 vCPUs (AMD EPYC).", "HSE06 band edges of BiNbO₄, at listed points and over the zone, in our DFT code (24 atoms): 23 s on 16 vCPUs (Intel Xeon).", "HSE06 band edges of BiNbO₄ over the zone, without and with spin–orbit coupling, each started from r²SCAN, in our DFT code (24 atoms): 399 s on 16 vCPUs (Intel Xeon).", "HSE06 band edges of BiTaO₄, at listed points and over the zone, in our DFT code (24 atoms): 24 s on 16 vCPUs (AMD EPYC).", "HSE06 band edges of BiTaO₄ over the zone, without and with spin–orbit coupling, each started from r²SCAN, in our DFT code (24 atoms): 418 s on 16 vCPUs (Intel Xeon)."]}